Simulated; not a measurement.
{"material": "P6₃/mmc LaSeF(0001) on Cmc2₁ K₂Se₃(110)", "family": "junctions of semiconductors and insulators", "design": {"substrate": "K2Se3", "film": "LaSeF", "fit": 1}, "method": "One abrupt interface between two stoichiometric slabs in vacuum, at 0 K, with the film strained to the substrate. Indices are on the axes of each space group's standard setting. Each crystal was relaxed beforehand in r²SCAN+rVV10 in VASP. The learned potential PET-MAD ranked its faces and endings, and with D3 chose the arrangement, and but for magnetic metals and some other magnets set the film's thinning and inner displacements and each slab's far face, which DFT holds as they are. r²SCAN+rVV10 in our DFT code (PAW, 480 eV, dipole correction) relaxed up to 6 Å on each side of the interface, and the same atoms of each slab alone, for up to three pairs of endings. The values are those of the pair with the highest work of separation less the cost of its two cuts, which is the potential's less what the bare slabs gain in DFT. Band edges are those of the unstrained bulk crystals in HSE06, plus any spin–orbit shift from r²SCAN in VASP, lined up by the atoms' potentials in each slab's middle, and followed to the interface along any field there.", "check_against_measurements": {"summary": "The valence offsets were compared with published measurements on 103 pairs, whatever face was measured, and the conduction offsets on 40, many of them derived from measured gaps. They were 0.91 and 0.93 eV off (root mean square). Half of the valence offsets were within 0.38 eV, but 19 missed by over 1 eV, and the worst by 3.9 eV. Sorted afterwards, those with a face that is said to be made neutral by a partly filled plane, or with a warning of a field, did no better than predicting no change, and those with a gap of over 6 eV were about 1.2 eV off. The work and the dipole are unchecked. About a fifth of the library was added after this comparison: most of its magnets, ordered alloys and semimetals, every crystal of over 24 atoms, and those with Pr, Nd or a noble gas.", "properties": {"valence offset": {"bar": "missed, with a mean error in a change of 0.92 eV, against a bar of 0.35 and 1.76 for predicting no change", "least_change_taken_as_resolved": "0.95 eV"}, "conduction offset": {"bar": "missed, with a mean error in a change of 0.70 eV, against a bar of 0.35 and 1.42 for predicting no change", "least_change_taken_as_resolved": "0.95 eV"}}}, "warnings": ["Nothing tests how far the two crystals would react in time, or whether this interface could be grown. Other faces, endings or oxygen contents can give very different values."], "caution": "Some of these results are doubtful; see the notes after them.", "substrate": {"formula": "K2Se3", "space_group": "Cmc2_1", "lattice_lengths_A": [7.626, 10.361, 7.578], "face": "(110)", "cells_in_the_ending": 1, "outer_planes_before_relaxing": "KSe, Se at 1.3 Å, KSe at 2.0 Å", "on_the_relaxed_bare_face": "each element's outermost atom lies at a depth of 0.0 Å for Se and 0.2 Å for K", "hse06_gap_eV": 1.48, "r2scan_rvv10_gap_without_spin_orbit_coupling_eV": 0.92, "spin_orbit_coupling_included": true, "bare_ionisation_energy_eV": 4.68, "bare_electron_affinity_eV": 3.2}, "film": {"formula": "LaSeF", "space_group": "P6_3/mmc", "lattice_lengths_A": [4.205, 4.205, 8.193], "face": "(0001)", "cells_in_the_ending": 2, "outer_planes_before_relaxing": "LaF, Se₂ at 2.0 Å", "on_the_relaxed_bare_face": "each element's outermost atom lies at a depth of 0.0 Å for F, 1.1 Å for La and 2.6 Å for Se", "note": "The lattice lengths are the unstrained crystal's, and the bare levels the strained film's.", "hse06_gap_eV": 2.45, "r2scan_rvv10_gap_without_spin_orbit_coupling_eV": 2.08, "spin_orbit_coupling_included": true, "bare_ionisation_energy_eV": 4.53, "bare_electron_affinity_eV": 2.08}, "fit": "6 cells of LaSeF(0001) on 2 of K₂Se₃(110), with [01-10] along [001], in 97.5 Å² and 170 atoms; the film is strained by +4.0% and +2.0% in the plane and −2.4% along its normal", "values": {"valence_offset_eV": -0.1, "conduction_offset_eV": 0.86, "work_of_separation_J_per_m2": 0.63, "shortest_distance_across_A": 2.74, "interface_dipole_eV": -0.26, "alignment": "between types I and II, as the two valence edges are nearly level"}, "standard_errors": {}, "definitions": {"valence_offset_eV": "The film's valence edge less the substrate's.", "conduction_offset_eV": "The film's conduction edge less the substrate's.", "work_of_separation_J_per_m2": "The energy to part the interface into two relaxed slabs, with the film still strained.", "shortest_distance_across_A": "The shortest distance between an atom of the substrate and one of the film.", "interface_dipole_eV": "How far joining raises the film's levels against the substrate's, from where a common vacuum level puts them."}, "search": ["the learned potential PET-MAD, with D3's dispersion, relaxed 32 placings of 2 pairs of endings, and has a work of separation of 0.68 J/m² for this one", "K₂Se₃ ends, before relaxing and in one cell of its face, in KSe, Se at 1.3 Å, KSe at 2.0 Å", "LaSeF(0001) is made neutral by a partly filled outer plane, and ends, before relaxing and in 2 cells of its face, in LaF, Se₂ at 2.0 Å"], "other_endings": ["in the same DFT with LaSeF ending in Se, La₂F₂ at 2.0 Å, which ranks 0.03 J/m² behind: valence offset −0.62 eV, conduction offset +0.35 eV, dipole +1.45 eV and work of separation 0.59 J/m², with a bare ionisation energy of 6.75 eV for LaSeF and F–K nearest across (its joined cell's furthest atom, of F, moved 1.96 Å; less sure, for a rearranged joined cell and a rearranged bare slab)"], "bonding": "shortest distance across 2.74 Å (F–K, the film's atom first); contacts within 1.17 times their covalent radii and 0.7 Å of both atoms' shortest: F–K 3.1 per nm² at 2.74–2.75 Å, La–Se 5.1 per nm² at 3.08–3.55 Å, Se–K 6.2 per nm² at 3.09–3.37 Å", "structure": {"cell_A": [[0.0, 7.578, 0.0], [-12.864, 0.0, 0.0], [0.0, 0.0, 60.48]], "symbols": "K Se Se K Se Se K Se Se K K Se Se K Se Se K Se Se K K Se Se K Se Se K Se Se K K Se Se K Se Se K Se Se K K Se Se K Se Se K Se Se K K Se Se K Se Se K Se Se K K Se Se K Se Se K Se Se K K Se Se K Se Se K Se Se K La F Se Se La F La F Se Se La F La F Se Se La F La F Se Se La F La F Se Se La F La F Se Se La F La F Se Se La F La F Se Se La F La F Se Se La F La F Se Se La F La F Se Se La F La F Se Se La F La F Se Se La F La F Se Se La F La F Se Se La F", "substrate_atoms": 80, "positions_from_the_learned_potential_A": [[-0.84, 0.12, 7.72], [-4.03, 0.72, 7.49], [-5.18, 2.32, 8.79], [-4.38, 5.76, 9.61], [-1.11, 4.9, 9.57], [-5.89, 1.14, 10.74], [-2.64, 2.06, 10.75], [-1.7, 6.29, 11.43], [-3.26, 4.92, 12.65], [-6.43, 3.77, 12.73], [-5.04, 7.56, 13.75], [-1.78, 1.13, 13.84], [-3.32, 2.54, 15.02], [-2.39, 5.9, 15.71], [-5.56, 4.92, 15.79], [-4.0, 1.13, 16.84], [-0.74, 2.11, 16.92], [-6.24, 6.33, 17.61], [-1.34, 4.92, 18.8], [-4.52, 3.77, 18.88], [-3.13, 7.56, 19.9], [-6.31, 1.13, 19.98], [-1.41, 2.54, 21.16], [-0.48, 5.9, 21.85], [-3.65, 4.92, 21.93], [-2.09, 1.13, 22.98], [-5.26, 2.11, 23.07], [-4.33, 6.33, 23.75], [-5.86, 4.92, 24.94], [-2.6, 3.77, 25.02], [-1.22, 7.57, 26.02], [-4.43, 1.19, 26.12], [-5.95, 2.6, 27.34], [-5.02, 5.99, 27.92], [-1.75, 4.84, 27.99], [-0.24, 1.04, 29.29], [-3.29, 2.09, 29.16], [-2.31, 6.2, 29.82], [-4.19, 5.05, 30.85], [-1.87, 3.48, 32.32], [-7.27, 0.12, 7.72], [-10.46, 0.72, 7.49], [-11.61, 2.32, 8.79], [-10.81, 5.76, 9.61], [-7.55, 4.9, 9.57], [-12.33, 1.14, 10.74], [-9.07, 2.06, 10.75], [-8.13, 6.29, 11.43], [-9.69, 4.92, 12.65], [-12.86, 3.77, 12.73], [-11.48, 7.56, 13.75], [-8.22, 1.13, 13.84], [-9.75, 2.54, 15.02], [-8.82, 5.9, 15.71], [-11.99, 4.92, 15.79], [-10.43, 1.13, 16.84], [-7.17, 2.11, 16.92], [-12.67, 6.33, 17.61], [-7.78, 4.92, 18.8], [-10.95, 3.77, 18.88], [-9.56, 7.56, 19.9], [-12.74, 1.13, 19.98], [-7.84, 2.54, 21.16], [-6.91, 5.9, 21.85], [-10.08, 4.92, 21.93], [-8.52, 1.13, 22.98], [-11.69, 2.11, 23.07], [-10.76, 6.33, 23.75], [-12.3, 4.92, 24.94], [-9.04, 3.77, 25.02], [-7.66, 0.03, 26.06], [-10.83, 1.11, 26.21], [-12.34, 2.45, 27.47], [-11.53, 5.85, 27.97], [-8.12, 4.96, 28.1], [-6.51, 1.3, 29.25], [-9.82, 2.28, 29.55], [-8.99, 6.52, 29.65], [-10.41, 5.25, 31.1], [-6.65, 3.3, 32.11], [-6.45, 0.65, 51.93], [-8.59, 0.32, 52.99], [-6.45, 6.03, 50.27], [-8.59, 2.11, 50.37], [-10.73, 3.46, 48.36], [-8.59, 4.68, 48.35], [-8.59, 7.24, 48.31], [-6.44, 0.97, 48.29], [-6.45, 5.99, 46.32], [-8.59, 2.21, 46.32], [-8.59, 4.74, 44.32], [-10.74, 3.48, 44.32], [-6.45, 0.95, 44.32], [-8.59, 7.27, 44.32], [-6.45, 5.99, 42.32], [-8.59, 2.21, 42.32], [-10.74, 3.46, 40.32], [-8.59, 4.72, 40.32], [-8.59, 7.25, 40.32], [-6.45, 0.93, 40.32], [-6.45, 5.99, 38.32], [-8.59, 2.21, 38.32], [-8.6, 4.7, 36.3], [-10.74, 3.53, 36.3], [-6.46, 0.97, 36.33], [-8.56, 7.2, 36.33], [-6.46, 5.9, 34.28], [-8.59, 2.12, 34.4], [-8.66, 7.29, 32.72], [-6.5, 0.55, 32.06], [-10.73, 0.65, 51.93], [-0.01, 0.32, 52.99], [-10.74, 6.03, 50.27], [-0.01, 2.11, 50.37], [-2.16, 3.46, 48.36], [-0.01, 4.68, 48.35], [-0.01, 7.24, 48.31], [-10.73, 0.97, 48.29], [-10.74, 5.99, 46.32], [-0.02, 2.21, 46.32], [-0.02, 4.74, 44.32], [-2.16, 3.48, 44.32], [-10.74, 0.95, 44.32], [-0.02, 7.27, 44.32], [-10.74, 5.99, 42.32], [-0.02, 2.21, 42.32], [-2.16, 3.46, 40.32], [-0.02, 4.72, 40.32], [-0.02, 7.25, 40.32], [-10.74, 0.93, 40.32], [-10.74, 5.99, 38.32], [-0.02, 2.21, 38.32], [-12.86, 4.78, 36.28], [-2.14, 3.53, 36.26], [-10.74, 0.97, 36.32], [-0.05, 7.27, 36.44], [-10.86, 6.16, 34.39], [-12.82, 2.11, 34.34], [-12.75, 0.01, 32.36], [-10.57, 0.81, 31.8], [-2.16, 0.65, 51.93], [-4.3, 0.32, 52.99], [-2.16, 6.03, 50.27], [-4.3, 2.11, 50.37], [-6.45, 3.46, 48.36], [-4.3, 4.68, 48.35], [-4.3, 7.24, 48.31], [-2.16, 0.97, 48.29], [-2.16, 5.99, 46.32], [-4.31, 2.21, 46.32], [-4.31, 4.74, 44.32], [-6.45, 3.48, 44.32], [-2.16, 0.95, 44.32], [-4.31, 7.27, 44.32], [-2.16, 5.99, 42.32], [-4.31, 2.21, 42.32], [-6.45, 3.46, 40.32], [-4.31, 4.72, 40.32], [-4.31, 7.25, 40.32], [-2.16, 0.93, 40.32], [-2.16, 5.99, 38.32], [-4.31, 2.21, 38.32], [-4.3, 4.72, 36.3], [-6.45, 3.49, 36.37], [-2.12, 0.98, 36.28], [-4.3, 7.23, 36.22], [-2.03, 6.14, 34.22], [-4.32, 2.26, 34.35], [-4.32, 7.43, 32.72], [-2.29, 0.81, 31.82]], "relaxed_positions_A": [[-0.84, 0.12, 7.72], [-4.03, 0.72, 7.49], [-5.18, 2.32, 8.79], [-4.38, 5.76, 9.61], [-1.11, 4.9, 9.57], [-5.89, 1.14, 10.74], [-2.64, 2.06, 10.75], [-1.7, 6.29, 11.43], [-3.26, 4.92, 12.65], [-6.43, 3.77, 12.73], [-5.04, 7.56, 13.75], [-1.78, 1.13, 13.84], [-3.32, 2.54, 15.02], [-2.39, 5.9, 15.71], [-5.56, 4.92, 15.79], [-4.0, 1.13, 16.84], [-0.74, 2.11, 16.92], [-6.24, 6.33, 17.61], [-1.34, 4.92, 18.8], [-4.52, 3.77, 18.88], [-3.13, 7.56, 19.9], [-6.31, 1.13, 19.98], [-1.41, 2.54, 21.16], [-0.48, 5.9, 21.85], [-3.65, 4.92, 21.93], [-2.09, 1.13, 22.98], [-5.26, 2.11, 23.07], [-4.33, 6.33, 23.75], [-5.86, 4.92, 24.94], [-2.6, 3.77, 25.02], [-1.22, 7.57, 26.03], [-4.42, 1.18, 26.12], [-5.91, 2.63, 27.33], [-5.03, 5.99, 27.92], [-1.76, 4.82, 27.96], [-0.22, 1.03, 29.24], [-3.26, 2.09, 29.18], [-2.3, 6.18, 29.8], [-4.17, 5.04, 30.83], [-1.89, 3.46, 32.36], [-7.27, 0.12, 7.72], [-10.46, 0.72, 7.49], [-11.61, 2.32, 8.79], [-10.81, 5.76, 9.61], [-7.55, 4.9, 9.57], [-12.33, 1.14, 10.74], [-9.07, 2.06, 10.75], [-8.13, 6.29, 11.43], [-9.69, 4.92, 12.65], [-12.86, 3.77, 12.73], [-11.48, 7.56, 13.75], [-8.22, 1.13, 13.84], [-9.75, 2.54, 15.02], [-8.82, 5.9, 15.71], [-11.99, 4.92, 15.79], [-10.43, 1.13, 16.84], [-7.17, 2.11, 16.92], [-12.67, 6.33, 17.61], [-7.78, 4.92, 18.8], [-10.95, 3.77, 18.88], [-9.56, 7.56, 19.9], [-12.74, 1.13, 19.98], [-7.84, 2.54, 21.16], [-6.91, 5.9, 21.85], [-10.08, 4.92, 21.93], [-8.52, 1.13, 22.98], [-11.69, 2.11, 23.07], [-10.76, 6.33, 23.75], [-12.3, 4.92, 24.94], [-9.04, 3.77, 25.02], [-7.65, 0.04, 26.09], [-10.81, 1.11, 26.2], [-12.33, 2.45, 27.45], [-11.52, 5.84, 27.98], [-8.14, 4.93, 28.07], [-6.48, 1.3, 29.22], [-9.83, 2.26, 29.57], [-8.96, 6.49, 29.64], [-10.38, 5.24, 31.12], [-6.62, 3.28, 32.13], [-6.43, 0.65, 51.94], [-8.57, 0.32, 53.0], [-6.44, 6.03, 50.28], [-8.57, 2.11, 50.38], [-10.72, 3.46, 48.37], [-8.57, 4.68, 48.36], [-8.57, 7.24, 48.32], [-6.43, 0.97, 48.3], [-6.43, 5.99, 46.33], [-8.58, 2.21, 46.33], [-8.58, 4.74, 44.33], [-10.72, 3.48, 44.33], [-6.43, 0.95, 44.33], [-8.58, 7.27, 44.33], [-6.43, 5.99, 42.33], [-8.58, 2.21, 42.33], [-10.72, 3.46, 40.33], [-8.58, 4.72, 40.33], [-8.58, 7.25, 40.33], [-6.43, 0.93, 40.33], [-6.43, 5.99, 38.33], [-8.58, 2.21, 38.33], [-8.59, 4.7, 36.34], [-10.73, 3.53, 36.31], [-6.45, 0.97, 36.35], [-8.55, 7.19, 36.3], [-6.43, 5.88, 34.27], [-8.58, 2.13, 34.39], [-8.63, 7.3, 32.74], [-6.48, 0.55, 32.04], [-10.72, 0.65, 51.94], [0.0, 0.32, 53.0], [-10.72, 6.03, 50.28], [0.0, 2.11, 50.38], [-2.14, 3.46, 48.37], [0.0, 4.68, 48.36], [0.0, 7.24, 48.32], [-10.72, 0.97, 48.3], [-10.72, 5.99, 46.33], [-0.0, 2.21, 46.33], [-0.0, 4.74, 44.33], [-2.15, 3.48, 44.33], [-10.72, 0.95, 44.33], [-0.0, 7.27, 44.33], [-10.72, 5.99, 42.33], [-0.0, 2.21, 42.33], [-2.15, 3.46, 40.33], [-0.0, 4.72, 40.33], [-0.0, 7.25, 40.33], [-10.72, 0.93, 40.33], [-10.72, 5.99, 38.33], [-0.0, 2.21, 38.33], [-12.85, 4.77, 36.33], [-2.13, 3.53, 36.27], [-10.72, 0.97, 36.35], [-0.03, 7.26, 36.43], [-10.84, 6.14, 34.38], [-12.8, 2.11, 34.34], [-12.72, -0.0, 32.42], [-10.55, 0.82, 31.8], [-2.14, 0.65, 51.94], [-4.28, 0.32, 53.0], [-2.15, 6.03, 50.28], [-4.28, 2.11, 50.38], [-6.43, 3.46, 48.37], [-4.29, 4.68, 48.36], [-4.28, 7.24, 48.32], [-2.14, 0.97, 48.3], [-2.15, 5.99, 46.33], [-4.29, 2.21, 46.33], [-4.29, 4.74, 44.33], [-6.43, 3.48, 44.33], [-2.15, 0.95, 44.33], [-4.29, 7.27, 44.33], [-2.15, 5.99, 42.33], [-4.29, 2.21, 42.33], [-6.43, 3.46, 40.33], [-4.29, 4.72, 40.33], [-4.29, 7.25, 40.33], [-2.15, 0.93, 40.33], [-2.15, 5.99, 38.33], [-4.29, 2.21, 38.33], [-4.29, 4.72, 36.34], [-6.43, 3.49, 36.37], [-2.11, 0.98, 36.32], [-4.28, 7.23, 36.2], [-2.0, 6.12, 34.21], [-4.3, 2.26, 34.35], [-4.3, 7.43, 32.76], [-2.28, 0.79, 31.8]], "largest_force_eV_per_A": 0.047}, "notes_on_the_results": {"warnings": ["In the slab of LaSeF, the elements' potentials have shifted from the bulk's by amounts that differ by 0.59 eV, and their mean places its edges.", "LaSeF's bare levels, and so the dipole, are those of its partly filled plane, and may be far from a real surface's. So may the line-up, where the crystals hardly bond.", "The joined cell has rearranged, moving an atom of K in K₂Se₃ by 1.7 Å, and another search could end elsewhere.", "The crystals have begun to react or mix, and the values include that. These atoms have lost at least half of their shortest bonds to their own crystal, and are bonded to the other: 1 K of K₂Se₃ (from Se to F)."]}, "run_times": ["structure search with the learned potential PET-MAD and D3 (170 atoms): 295 s on 16 vCPUs (Intel Xeon).", "r²SCAN+rVV10 potentials and edges of a bulk crystal in our DFT code, 2 runs (6 to 10 atoms): 6 to 14 s each on 16 vCPUs (AMD EPYC).", "HSE06 band edges of a bulk crystal in our DFT code, 2 runs (6 to 10 atoms): 10 to 18 s each on 16 vCPUs (AMD EPYC).", "r²SCAN+rVV10 relaxation of a slab in our DFT code, 5 runs (80 to 170 atoms): 95 to 744 s each on 16 vCPUs (Intel Xeon).", "r²SCAN+rVV10 single point of a slab in our DFT code, 5 runs (80 to 170 atoms): 82 to 464 s each on 16 vCPUs (Intel Xeon)."]}